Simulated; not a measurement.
{"property": "binding of a point defect to a dislocation", "host": "Ta", "host_structure": "bcc", "dislocation": "1/2⟨111⟩ 71° mixed dislocation", "burgers_vector": "1/2⟨111⟩, 2.84 Å long", "line": "⟨111⟩", "glide_plane": "{110}", "defect": "interstitial Cl", "series": ["Interstitials at the 1/2⟨111⟩ 71° mixed dislocation in Ta, by defect", "Interstitial Cl at the dislocations of Ta, by dislocation", "Interstitial Cl at the 1/2⟨111⟩ 71° mixed dislocation in bcc elements, by host"], "definition": "The defect's energy in the perfect crystal less that at its best place found at the core, each over the same cell without it, so that a positive value means attraction. The defect is defined by the atoms added and removed, and may take any shape.", "cell": "A periodic cell of 414 atoms, 8.5 Å long along the line, has two straight dislocations of opposite sign. Each lies 19 Å from the nearest other, and the cell was strained to cancel its mean normal stresses across the line, which leaves shear stresses of up to 0.2 GPa. One dislocation takes the defect.", "method": "Plane-wave PAW DFT in our DFT code, at 0 K, with no vibrations or spin–orbit coupling. Every run has a cutoff of 330 eV (the middle of its fade, and below the program's default for many elements), with our DFT code's larger frozen core for Ta, and Gaussian smearing of 0.25 eV. PBEsol relaxed the structures, at its own lattice. The values in r²SCAN and RPBE are single points on those, scaled to each one's own volume. Each supercell's energy follows our DFT code's search for lower electronic states, magnetic ones included. The reference is a perfect supercell of 216 atoms with the same length along the line. Forces are under 0.02 eV/Å, with the atoms over 11 Å across the line from the defect held, on a 1×1×2 k-mesh that is shifted by a quarter step. Half-shifted meshes of 2×2×7 and 3×3×7 in the two cells, run from the same moments with no new search, change PBEsol's binding by +0.02 eV, which is added to each method's value. They also decide between places within 0.08 eV.", "search": "At the core the learned potential PET-MAD made 88 relaxations, from unlike hollows and other places and from random leaps. DFT relaxed 4 structures: the lowest of those. The perfect crystal was searched likewise, with 1 in DFT.", "known_errors": "This kind of calculation narrowly missed its check against measurements. r²SCAN gave 9 of 13 bindings within a factor of 1.5 (median error 18%), while H in Al, N in Fe, O in Ta and Ag in Al were 36 to 70% too weak. Differences between like cases had 13 of 16 signs right, but a median error of 53%, where 50% was allowed. That covers only the hosts Al, Fe, Ni, Cu, Ag, Ta and W. In a test with embedded-atom potentials, this cell bound a vacancy 14% more strongly in W and 15% more strongly in Fe than a cell over twice as wide. In 5 DFT repeats, a line at least half as long again changed the binding by 0.015 eV (3%) on average. In 11 random cases, a search twice as wide and from another seed changed none by over 0.03 eV (3%). On nine bindings in Al, Cu, Mo and W, eight of them in smaller cells, r²SCAN in VASP differed by 0.012 eV (2%) on average, and by at most 0.035 eV (9%). On 27 in Al, Nb and Ta it differed by 0.029 eV (4%) on average, and most for Fe, whose moments differed too: by 0.12 eV (14%) in Ta, and by 0.23 eV in Nb, where our DFT code found no binding. In 58 tests of r²SCAN, PBEsol and RPBE on small cells, these settings gave forces within 0.5% of those at 600 eV with the default cores.", "binding_energy_eV": {"PBEsol": 1.5, "r²SCAN": 1.37, "RPBE": 1.45}, "agreement": "All find attraction. They span 0.13 eV, or 9% of their mean size.", "by_place": {"about": "PBEsol's binding at each unlike place that it relaxed, on the relaxations' mesh, plus the finer meshes' change of the best place's binding. So the other rows can be 0.1 eV off.", "columns": ["x from the core's middle (Å)", "y", "the clean site's volume (% over the crystal's)", "nearest atoms", "binding (eV)"], "rows": [[-0.1, 1.5, 4.2, "6 Ta at 2.36–2.66 Å", 1.5], [0.2, 2.3, 7.9, "5 Ta at 2.34–2.52 Å", 1.44], [-2.9, 1.7, 5.0, "5 Ta at 2.36–2.49 Å", 1.17]]}, "structures_in_PBEsol": {"about": "Of the main states. Atoms are given in Å from the guest, with z along the line, and at the core y normal to {110}. The crystal's nearest neighbours are 2.84 Å apart. An interstitial's clean site is the six nearest atoms of the clean cell. A Löwdin charge depends on its basis, and suits only a comparison of the two places.", "clean_core": {"atoms_unlike_the_crystal's_by_common_neighbour_analysis_in_2.84_ang_of_line": {"other": 4}}, "at_the_core": {"ang_from_the_core's_middle": 1.5, "side": "away from the extra half-plane (stretched)", "clean_site's_Voronoi_volume_percent_over_the_crystal's": 4.2, "nearest_atoms": "6 Ta at 2.36–2.66 Å", "host_atoms_that_moved_over_0.3_bonds": 0, "Lowdin_charge_e": 0.34, "moment_added_to_the_cell_muB": 0.0, "atoms": ["Cl 0.00 0.00 0.00", "Ta 2.30 0.39 -0.29", "Ta -1.85 0.36 1.45", "Ta -1.76 0.37 -1.63", "Ta -1.15 -2.21 0.01", "Ta 0.11 2.53 0.49", "Ta 1.32 -2.09 0.98", "Ta 1.35 -2.13 -1.87", "Ta 1.90 0.40 2.63", "Ta 0.13 2.59 -2.38", "Ta 1.78 0.38 -3.16", "Ta -1.07 -2.13 -2.84", "Ta -1.11 -2.15 2.85", "Ta -2.79 2.69 -0.55", "Ta -3.57 -1.93 -0.84", "Ta 0.11 2.58 3.32"]}, "in_the_perfect_crystal": {"nearest_atoms": "6 Ta at 2.21–2.40 Å", "host_atoms_that_moved_over_0.3_bonds": 0, "Lowdin_charge_e": 0.56, "moment_added_to_the_cell_muB": 0.0, "atoms": ["Cl 0.00 0.00 0.00", "Ta 1.81 0.01 -1.28", "Ta -1.81 -0.01 1.28", "Ta 1.40 0.00 1.92", "Ta -1.40 0.00 -1.92", "Ta 0.00 2.40 0.00", "Ta 0.00 -2.40 0.00", "Ta -0.02 2.34 2.86", "Ta -0.02 -2.34 2.86", "Ta 0.02 2.34 -2.86", "Ta 0.02 -2.34 -2.86", "Ta 2.72 2.34 0.92", "Ta -2.72 2.34 -0.92", "Ta 2.72 -2.34 0.92", "Ta -2.72 -2.34 -0.92", "Ta -1.38 0.00 3.90", "Ta 1.38 0.00 -3.90", "Ta -2.77 2.41 1.96", "Ta 2.77 -2.41 -1.96", "Ta 4.16 0.00 0.00", "Ta -4.17 0.00 0.00", "Ta 2.77 2.42 -1.97", "Ta -2.77 -2.42 1.97"]}}, "run_times": ["PBEsol relaxation of the host alone in the dipole's cell, with a search for lower electronic states, in our DFT code (414 atoms): 94 s on one H200.", "a search of a defect's sites and shapes, with the learned potential PET-MAD, 2 runs (216 to 414 atoms): 240 to 452 s each on 16 vCPUs (AMD EPYC).", "PBEsol relaxation of the defect in the dipole's cell, with a search for lower electronic states, in our DFT code, 4 runs (415 atoms): 86 to 89 s each on one H100.", "PBEsol single point of the host alone in the dipole's cell, on a finer mesh, in our DFT code (414 atoms): 33 s on one H200.", "PBEsol single point of the defect in the dipole's cell, on a finer mesh, in our DFT code, 2 runs (415 atoms): 31 s each on one H100.", "r²SCAN single point of the defect in the dipole's cell, with a search for lower electronic states, in our DFT code (415 atoms): 123 s on one H100.", "r²SCAN single point of the host alone in the dipole's cell, with a search for lower electronic states, in our DFT code (414 atoms): 128 s on one H100.", "RPBE single point of the defect in the dipole's cell, with a search for lower electronic states, in our DFT code (415 atoms): 64 s on one H100.", "RPBE single point of the host alone in the dipole's cell, with a search for lower electronic states, in our DFT code (414 atoms): 69 s on one H200.", "PBEsol relaxation of the host alone in the perfect supercell, with a search for lower electronic states, in our DFT code (216 atoms): 680 s on 16 vCPUs (AMD EPYC).", "PBEsol relaxation of the defect in the perfect supercell, with a search for lower electronic states, in our DFT code (217 atoms): 27 s on one H100.", "PBEsol single point of the host alone in the perfect supercell, on a finer mesh, in our DFT code (216 atoms): 20 s on one H200.", "PBEsol single point of the defect in the perfect supercell, on a finer mesh, in our DFT code (217 atoms): 21 s on one H100.", "r²SCAN single point of the defect in the perfect supercell, with a search for lower electronic states, in our DFT code (217 atoms): 40 s on one H100.", "r²SCAN single point of the host alone in the perfect supercell, with a search for lower electronic states, in our DFT code (216 atoms): 1,587 s on 16 vCPUs (AMD EPYC).", "RPBE single point of the defect in the perfect supercell, with a search for lower electronic states, in our DFT code (217 atoms): 24 s on one H100.", "RPBE single point of the host alone in the perfect supercell, with a search for lower electronic states, in our DFT code (216 atoms): 688 s on 16 vCPUs (AMD EPYC)."]}